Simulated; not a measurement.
{"formula": "LaGaSb2", "space_group": "P6/mmm", "property": "orbital make-up of the electronic states", "method": {"name": "r²SCAN+rVV10, with Löwdin's projections of the states", "program": "our DFT code", "known_error": "In our tests on 61 crystals, our DFT code and VASP agreed within 0.05 eV on a centre and 1 point on a share nine times in ten, but another choice of orbitals often changes a share by 10 to 60% of itself, and typically moves a centre by 0.1 eV, or by 0.3 for an early metal's d and 0.7 for a metal's p."}, "notes": ["Our DFT code projects the states on free atoms' orbitals, made orthogonal by Löwdin's method, and our own script averages over energy, so counts and shares are approximate.", "A shell's centre is the mean energy of the middle 80% of its filled states, over all its element's atoms, and its marks are the means around their 10% and 90% points. Its count includes its share of the bonds, so a formally empty shell has one too.", "Energies are from the Fermi level, and states are counted down to −12 eV, or −17 for La 5d, Ga 4s, Ga 4p, Sb 5s and Sb 5p. A shell may have gaps between its marks, so its centre is a mean and needn't be a level. Weight in a distant band can pull a mark far out, and the centre too.", "Densities of states are of both spins, and are converged to about 5%, except beside narrow peaks and in dips. Those at the Fermi level are averaged over about 0.1 eV, so beside a steep edge they take in its tail.", "The rest of the states lies in shells that aren't named, such as most elements' outer s, or in no orbital, as between the atoms. Most metals' empty p shells aren't projected on, so their neighbours' counts and shares take in part of that weight.", "The d shell of La is wide enough to take in part of the neighbours' states, so its weight in the filled states and at the Fermi level can be too high.", "The f shell of La is empty in the free atom, so its count is mixed in from other states, and its weight in the filled states and at the Fermi level depends much on the projection.", "These states are calculated without spin–orbit coupling, which would split Sb 5p."], "values": {"filled_shells": {"La 5d": {"electrons_per_atom": 2.1, "centre_eV": -2.49, "lower_mark_eV": null, "upper_mark_eV": -0.9}, "La 4f": {"electrons_per_atom": 0.2, "centre_eV": -1.37, "lower_mark_eV": -4.7, "upper_mark_eV": -0.3}, "Ga 4s": {"electrons_per_atom": 1.1, "centre_eV": -6.47, "lower_mark_eV": -10.0, "upper_mark_eV": -2.3}, "Ga 4p": {"electrons_per_atom": 2.0, "centre_eV": null, "lower_mark_eV": null, "upper_mark_eV": -0.9}, "Sb 5s": {"electrons_per_atom": 1.6, "centre_eV": -8.91, "lower_mark_eV": -10.8, "upper_mark_eV": -5.0}, "Sb 5p": {"electrons_per_atom": 3.4, "centre_eV": -2.27, "lower_mark_eV": -5.6, "upper_mark_eV": -0.8}}, "states_at_the_fermi_level_per_eV_per_atom": 0.24, "mean_states_per_eV_per_atom_in_ranges_from_the_fermi_level": {"−1.5 to 0 eV": 0.66, "−0.3 to 0 eV": 0.3, "0 to 0.3 eV": 0.18, "0 to 1.5 eV": 0.3}, "shares_at_the_fermi_level_percent": {"Sb 5p": 56, "Ga 4p": 18, "La 5d": 9, "La 4f": 5, "Ga 4s": 5, "Sb 5s": 4, "the rest": 3}, "states_at_the_fermi_level_per_eV_per_atom_of_its_element": {"La 5d": 0.088, "La 4f": 0.05, "Ga 4s": 0.044, "Ga 4p": 0.17, "Sb 5s": 0.021, "Sb 5p": 0.27}}, "structure": {"cell": {"a": 13.395, "c": 4.217}, "sites": [["La", "6l", 0.2263, 0.4526, 0], ["Ga", "6j", 0.1839, 0, 0], ["Sb", "1b", 0, 0, 0.5], ["Sb", "2d", "1/3", "2/3", 0.5], ["Sb", "3f", 0.5, 0, 0], ["Sb", "6k", 0.329, 0, 0.5]], "relaxed_in": "r²SCAN+rVV10", "starting_structure": "a guess, made by putting other elements into another crystal's structure, and relaxing or resizing it with learned potentials"}, "ground_state": {"method": "r²SCAN+rVV10", "program": "our DFT code", "energy_above_hull_meV_per_atom": 37, "magnetic_order": "none"}, "notes_on_the_results": {"notes": ["Part of Ga 4p lies far down, among the s bands, which pull its lower mark down to −9.5 eV, and can pull its centre too, which comes out at −3.75 eV, so neither is given as a value.", "Part of La 5d lies far down, among the s bands, which pull its lower mark down to −8.2 eV, so that isn't given as a value.", "Within 1.5 eV of the Fermi level the density of states, per eV and atom and averaged over about 0.1 eV, is highest (1.06) at −1.20 eV. It stays above half of that from −2.98 to −0.73 eV, which reaches beyond those 1.5 eV. Within 1.5 eV of the Fermi level it is lowest (0.17) at +0.20 eV."]}, "run_times": {"this_property": ["Our DFT code, r²SCAN+rVV10 single point with density of states (24 atoms, 81 k-points, 576-point k-mesh for the density of states): 1.8 min on 16 vCPUs (Intel Xeon)."]}}